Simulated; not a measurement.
{"formula": "Y2Au6Al3", "space_group": "R-3c", "property": "orbital make-up of the electronic states", "method": {"name": "r²SCAN, with Löwdin's projections of the states", "program": "our DFT code", "known_error": "In our tests on 61 crystals, our DFT code and VASP agreed within 0.05 eV on a centre and 1 point on a share nine times in ten, but another choice of orbitals often changes a share by 10 to 60% of itself, and typically moves a centre by 0.1 eV, or by 0.3 for an early metal's d and 0.7 for a metal's p."}, "notes": ["Our DFT code projects the states on free atoms' orbitals, made orthogonal by Löwdin's method, and our own script averages over energy, so counts and shares are approximate.", "A shell's centre is the mean energy of the middle 80% of its filled states, over all its element's atoms, and its marks are the means around their 10% and 90% points. Its count includes its share of the bonds, so a formally empty shell has one too.", "Energies are from the Fermi level, and states are counted down to −12 eV, or −17 for Y 4d and Al 3p. A shell may have gaps between its marks, so its centre is a mean and needn't be a level. Weight in a distant band can pull a mark far out, and the centre too.", "Densities of states are of both spins, and are converged to about 5%, except beside narrow peaks and in dips. Those at the Fermi level are averaged over about 0.1 eV, so beside a steep edge they take in its tail.", "The rest of the states lies in shells that aren't named, such as most elements' outer s, or in no orbital, as between the atoms. Most metals' empty p shells aren't projected on, so their neighbours' counts and shares take in part of that weight.", "The d shell of Y is wide enough to take in part of the neighbours' states, so its weight in the filled states and at the Fermi level can be too high.", "These states are calculated without spin–orbit coupling, which would split Au 5d."], "values": {"filled_shells": {"Y 4d": {"electrons_per_atom": 2.0, "centre_eV": -2.66, "lower_mark_eV": -6.7, "upper_mark_eV": -0.2}, "Au 5d": {"electrons_per_atom": 9.6, "centre_eV": -5.28, "lower_mark_eV": -6.7, "upper_mark_eV": -3.6}, "Al 3p": {"electrons_per_atom": 2.6, "centre_eV": -3.86, "lower_mark_eV": -7.8, "upper_mark_eV": -0.6}}, "states_at_the_fermi_level_per_eV_per_atom": 0.4, "mean_states_per_eV_per_atom_in_ranges_from_the_fermi_level": {"−1.5 to 0 eV": 0.4, "−0.3 to 0 eV": 0.41, "0 to 0.3 eV": 0.46, "0 to 1.5 eV": 0.31}, "shares_at_the_fermi_level_percent": {"Y 4d": 42, "Al 3p": 21, "Au 5d": 9, "the rest": 27}, "states_at_the_fermi_level_per_eV_per_atom_of_its_element": {"Y 4d": 0.93, "Au 5d": 0.069, "Al 3p": 0.32}}, "structure": {"cell": {"a": 8.178, "c": 21.84}, "sites": [["Y", "12c", 0, 0, 0.0902], ["Au", "36f", 0.0139, 0.3653, 0.3507], ["Al", "18e", 0.2003, 0, 0.25]], "relaxed_in": "r²SCAN", "starting_structure": "a guess, made by putting other elements into another crystal's structure, and relaxing or resizing it with learned potentials"}, "ground_state": {"method": "r²SCAN", "program": "our DFT code", "energy_above_hull_meV_per_atom": 0, "magnetic_order": "none"}, "notes_on_the_results": {"notes": ["Within 1.5 eV of the Fermi level the density of states, per eV and atom and averaged over about 0.1 eV, is highest (0.50) at +0.25 eV. It stays above half of that from −2.53 to +0.97 eV, which reaches beyond those 1.5 eV. Within 1.5 eV of the Fermi level it is lowest (0.15) at +1.20 eV."]}, "run_times": {"this_property": ["Our DFT code, r²SCAN single point with density of states (22 atoms, 6×6×6 k-mesh, 10×10×10 k-mesh for the density of states): 78 s on 16 vCPUs (Intel Xeon)."]}}